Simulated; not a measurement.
{"formula": "HfNbGe", "space_group": "Pnma", "property": "plasma frequency and Fermi velocity", "method": {"name": "r²SCAN", "program": "The DFT code and BoltzTraP2 26.3.1", "known_error": "In our tests on 28 metals, its plasma frequencies missed the measured ones by 13% in the median and were mostly too high, most of all in the magnets Fe and FeSn, at 1.7 and 2.6 times the measured."}, "notes": ["BoltzTraP2 interpolated the bands from 420 irreducible k-points. The sums over the Fermi surface are at 300 K, without spin–orbit coupling. The plasma frequency is Drude's, unscreened. All electrons are taken to have one mean free path λ, which isn't calculated. Correlations that make electrons heavier are left out."], "values": {"plasma_frequency_eV": 3.15, "rms_fermi_velocity_1e5_m_per_s": 3.8, "resistivity_times_mean_free_path_1e-16_ohm_m2": 20.2, "lowest_plasma_frequency_eV": 2.65, "highest_plasma_frequency_eV": 3.9, "resistivity_times_mean_free_path_along_best_axis_1e-16_ohm_m2": 13.5, "resistivity_times_mean_free_path_along_worst_axis_1e-16_ohm_m2": 27.5}, "structure": {"cell": {"a": 7.025, "b": 3.635, "c": 8.554}, "sites": [["Hf", "4c", 0.0491, 0.25, 0.1641], ["Nb", "4c", 0.1299, 0.25, 0.5579], ["Ge", "4c", 0.2483, 0.25, 0.8576]], "relaxed_in": "r²SCAN", "starting_structure": "a guess, made by putting other elements into another crystal's structure, and relaxing or resizing it with learned potentials"}, "ground_state": {"method": "r²SCAN", "program": "dft", "energy_above_hull_meV_per_atom": 0, "magnetic_order": "none"}, "notes_on_the_results": {"notes": ["The plasma frequency is 3.90 eV along b, 2.76 along c and 2.65 along a, with a root mean square of 3.15. On their own k-mesh, these sums have 0.48 states per eV and atom at the Fermi level.", "The resistivity times λ is 13.5 × 10⁻¹⁶ Ω m² along b, 26.4 along c and 27.5 along a, with a harmonic mean of 20.2."]}, "run_times": {"this_property": ["r²SCAN single point with band energies, 5 runs (12 atoms, 192 k-points): from 10 s (bands at 75 k-points) to 21 s (bands at 320 k-points) on 16 vCPUs, summing to 89 s.", "BoltzTraP2, band interpolation and Boltzmann transport, 3 runs (12 atoms): from 2 s (7 bands, 75 irreducible k-points) to 4 s (7 bands, 420 irreducible k-points) on 4 vCPUs (AMD EPYC), summing to 9 s.", "Together these used 24 vCPU-minutes."]}}